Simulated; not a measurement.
{"formula": "In2SiS3", "space_group": "P-1", "property": "Seebeck coefficient against doping and temperature", "of": {"carriers": "electrons"}, "method": {"name": "Boltzmann equation at a constant relaxation time, on r²SCAN's bands with spin–orbit coupling and without rVV10", "program": "The DFT code and BoltzTraP2 26.3.1", "known_error": "In our tests on 18 doped crystals with gaps under 1 eV in r²SCAN, it missed 76 measured coefficients by 24 μV/K in the median, and nine in ten by under 100."}, "notes": ["BoltzTraP2 interpolated the bands from 571 k-points that symmetry leaves distinct, and misses further points near the edges by about 1 meV.", "Each mass is that of one parabolic band with as many electrons and the same conductivity or Seebeck coefficient. Those are of the electrons alone, and count the undoped crystal's own among them.", "The values without an axis are for grains of all orientations side by side. In so low a symmetry the axes are the conductivity's principal ones, which are found anew at each doping and temperature.", "While one sign of carrier conducts, the coefficient depends on how the relaxation time changes with energy, and not on its length. The second set of values has scattering in proportion to the density of states, which in doped crystals missed measurements by more, nearly always falling short, and sometimes had the wrong sign.", "The highest power factor is sought among the dopings of 10¹⁷ to 10²¹ per cm³ that give the coefficient the carriers' own sign, and leave the Fermi level within 0.5 eV of the gap.", "Doping only moves the Fermi level in the static crystal's bands, which is crude at 10²¹ per cm³. Phonon drag and polarons are left out, and whether the crystal can be so doped or so heated isn't calculated."], "caution": "Some of these results are doubtful; see the notes after them.", "values": {"net_doping_per_cm3": [1e+18, 1e+19, 1e+20, 1e+21], "seebeck_coefficient_microvolt_per_K": {"300 K": [-510, -314, -131, -39], "600 K": [-595, -399, -208, -70], "900 K": [-327, -446, -260, -99]}, "seebeck_coefficient_with_scattering_by_density_of_states_microvolt_per_K": {"300 K": [-465, -271, -99, -5], "600 K": [-543, -348, -157, -19], "900 K": [-87, -379, -200, -41]}, "seebeck_coefficient_by_axis_microvolt_per_K": {"best conducting": {"300 K": [-513, -316, -133, -36], "600 K": [-597, -400, -209, -66], "900 K": [-437, -448, -258, -92]}, "second": {"300 K": [-501, -304, -121, -42], "600 K": [-581, -387, -197, -75], "900 K": [-69, -429, -254, -108]}, "third": {"300 K": [-513, -317, -141, -64], "600 K": [-616, -422, -235, -110], "900 K": [-184, -480, -304, -148]}}, "conductivity_over_relaxation_time_1e18_per_ohm_m_s": {"300 K": [0.061, 0.61, 5.8, 41], "600 K": [0.054, 0.54, 5.2, 38], "900 K": [0.085, 0.48, 4.6, 35]}, "conductivity_over_relaxation_time_by_axis_1e18_per_ohm_m_s": {"best conducting": {"300 K": [0.14, 1.3, 13, 94], "600 K": [0.12, 1.2, 12, 87], "900 K": [0.17, 1.1, 10, 79]}, "second": {"300 K": [0.04, 0.4, 3.6, 21], "600 K": [0.033, 0.32, 3.0, 20], "900 K": [0.065, 0.28, 2.6, 19]}, "third": {"300 K": [0.0073, 0.073, 0.7, 7.4], "600 K": [0.0072, 0.071, 0.71, 7.6], "900 K": [0.016, 0.074, 0.73, 7.7]}}, "undoped_seebeck_coefficient_microvolt_per_K": {"600 K": -23, "900 K": -5}, "undoped_seebeck_coefficient_with_scattering_by_density_of_states_microvolt_per_K": {"600 K": 269, "900 K": 225}, "undoped_seebeck_coefficient_by_axis_microvolt_per_K": {"best conducting": {"600 K": -258, "900 K": -177}, "second": {"600 K": 332, "900 K": 256}, "third": {"600 K": 217, "900 K": 153}}, "undoped_conductivity_over_relaxation_time_1e18_per_ohm_m_s": {"600 K": 0.0031, "900 K": 0.071}, "undoped_conductivity_over_relaxation_time_by_axis_1e18_per_ohm_m_s": {"best conducting": {"600 K": 0.0055, "900 K": 0.13}, "second": {"600 K": 0.0032, "900 K": 0.073}, "third": {"600 K": 0.00062, "900 K": 0.016}}, "undoped_carriers_of_each_sign_per_cm3": {"600 K": 2.9e+16, "900 K": 7.2e+17}, "fermi_level_above_the_conduction_band_bottom_eV": {"300 K": [-0.09, -0.03, 0.05, 0.27], "600 K": [-0.24, -0.12, 0.02, 0.25], "900 K": [-0.38, -0.23, -0.04, 0.23]}, "conductivity_mass_in_electron_masses": {"300 K": [0.46, 0.47, 0.49, 0.69], "600 K": [0.52, 0.52, 0.54, 0.74], "900 K": [0.59, 0.6, 0.62, 0.8]}, "seebeck_mass_in_electron_masses": {"300 K": [1.1, 1.1, 1.1, 1.3], "600 K": [1.1, 1.1, 1.1, 1.2], "900 K": [1.1, 1.1, 1.1, 1.2]}, "highest_power_factor_over_relaxation_time_1e10_W_per_m_K2_s": {"300 K": 10, "600 K": 25, "900 K": 40}, "doping_at_that_power_factor_per_cm3": {"300 K": 7e+19, "600 K": 2e+20, "900 K": 4e+20}, "seebeck_coefficient_at_that_power_factor_microvolt_per_K": {"300 K": -156, "600 K": -147, "900 K": -156}, "gap_of_these_bands_eV": 0.81}, "structure": {"cell": {"a": 6.379, "b": 6.73, "c": 8.462, "alpha": 107.47, "beta": 94.14, "gamma": 116.65}, "sites": [["In", "2i", 0.0952, 0.361, 0.1767], ["In", "2i", 0.3612, 0.2504, 0.5639], ["Si", "2i", 0.4534, 0.0316, 0.1673], ["S", "2i", 0.1092, 0.9488, 0.2095], ["S", "2i", 0.279, 0.8249, 0.6094], ["S", "2i", 0.4385, 0.728, 0.9718]], "relaxed_in": "r²SCAN+rVV10", "starting_structure": "a guess, made by putting other elements into another crystal's structure, and relaxing or resizing it with learned potentials"}, "ground_state": {"method": "r²SCAN+rVV10", "program": "dft", "energy_above_hull_meV_per_atom": 83, "magnetic_order": "none"}, "notes_on_the_results": {"notes": ["The undoped crystal's own electrons and holes change the coefficient by 10 μV/K or more up to 10¹⁸ per cm³ at 900 K, and the second set's often at heavier doping and lower temperature too. Those values hang on the gap, and on giving electrons and holes the same relaxation time. r²SCAN usually makes a gap too narrow. HSE06 gives these bands a gap of 1.02 eV.", "The bands have a gap of 0.81 eV, against a gap of 0.83 eV without spin–orbit coupling.", "Within 0.3 eV of their bottom, the conduction bands have minima at a point near k = (0.21, −0.51, 0.31) (2 valleys) and at a point near k = (0.19, 0.47, −0.31) (2 valleys, 0.22 eV higher). Here k is in the reciprocal axes of the conventional cell. Valleys with a barrier of under 15 meV between them count as one.", "The undoped values hang on the gap, and the coefficient above all on the assumption that electrons and holes have the same relaxation time. At 600 and 900 K the two sets disagree even in its sign, so the bands alone don't settle it. At 600 K they hold only for a perfect crystal, since a real one's defects can outnumber so few carriers. At 300 K the gap is too wide for the sums to give them.", "The remaining notes are on the crystal's structure and ground state.", "The crystal's strongest bonds, judged by their lengths, formed layers before its relaxation, and now form a three-dimensional network.", "At its size, the gap in r²SCAN+rVV10 is typically 20 to 40% too narrow, by our tests, and can be under half the real one."]}, "run_times": {"this_property": ["r²SCAN single point (12 atoms, 48 k-points): 10 s on 4 vCPUs (Intel Xeon).", "r²SCAN single point (12 atoms, 144 k-points): 9 s on 16 vCPUs (AMD EPYC).", "r²SCAN single point with band energies, 3 runs (12 atoms, 90 k-points): from 9 s (bands at 61 k-points) to 11 s (bands at 252 k-points) on 16 vCPUs (AMD EPYC), summing to 29 s.", "r²SCAN+SOC single point with band energies, 3 runs (12 atoms, 80 k-points): from 29 s (bands at 74 k-points) to 52 s (bands at 265 k-points) on 16 vCPUs (AMD EPYC), summing to 2.1 min.", "BoltzTraP2, band interpolation and Boltzmann transport (12 atoms, 6 bands, 571 irreducible k-points): 9 s on 4 vCPUs (Intel Xeon).", "BoltzTraP2, band interpolation and search for valleys (12 atoms, 6 bands, 571 irreducible k-points): 7 s on 4 vCPUs (Intel Xeon).", "Together these used 46 vCPU-minutes."]}}